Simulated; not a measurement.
{"property": "how strain changes a point defect's energies", "host": "germanium", "formula": "Ge", "defect": "Be on a site of Ge", "symbol": "Be_Ge", "method": "Plane-wave PAW DFT, in a supercell of 256 sites with one k-point away from Γ, Gaussian smearing of 0.01 eV and no symmetry, at 0 K and without vibrations, dispersion or spin–orbit coupling. Each charge starts from its own lowest site, structure and spin, which a search of many sites, rebonded shapes and random moves had found in r²SCAN and HSE06, without strain. HSE06 relaxed the atoms to 0.005 eV/Å without strain, and to 0.01 at each strain of the series. DD-r²SCAN and r²SCAN each moved the atoms again, without strain. Each method has its own lattice and elastic constants, and its cutoff's middle is 390 eV in HSE06, 450 eV in DD-r²SCAN and 450 eV in r²SCAN. DD-r²SCAN is a dielectric-dependent global hybrid on r²SCAN, whose 5.8% of exact exchange is the inverse of r²SCAN's optical permittivity. Each relaxed cell was searched for lower electronic states. A strained one starts from the unstrained structure and magnetic order, so another form may come lower under strain. Dipoles come from the stress less the perfect supercell's, averaged over the defect's own symmetry. Charged formation energies have Kumagai and Oba's correction, with r²SCAN's static permittivity and its slope in the strain. Their dipoles take the band edge's own slope, in place of the program's estimated offset.", "known_error": "Against measurements, and as a share of their mean size, HSE06 missed the volumes of 12 dopants in Si, Ge, GaAs and diamond by 20% on average, the pressure shifts of 16 levels in Si, Ge, GaAs and InP by 19%, and the traceless dipoles of 6 defects in Si and diamond by 26%, with every clear sign right. Most of those levels' shifts are largely the band's own. No other host was checked, and so no oxide or nitride.", "definitions": "Strain and stress are positive in tension. The conventional cell's a lies along x and its b in the plane of x and y, and tensors are listed as xx, yy, zz, yz, xz and xy. The elastic dipole is minus the formation energy's slope in the strain, with the atoms' chemical potentials fixed. The relaxation volume is that energy's slope in the pressure, where 1 Å³ is 6.24 meV/GPa. It's the crystal's change of volume at a fixed number of sites. An atom's listed neighbours are only its nearest, and may leave out bonds that are over about a tenth longer. A charged defect's values depend on where its electrons go, and have the Fermi level tied to the valence band's top unless they name the conduction band. Where a strain splits either edge, dipoles and slopes take its mean, while the series takes the highest valence state and the lowest conduction one. Germanium's gap and conduction edge are taken at L, as in the real crystal, though a method can put Γ lower. Under biaxial strain the crystal is a film on the named plane with a free face, and under uniaxial stress a bar along the named direction with free sides, both by linear elasticity.", "notes": ["In this host relaxation volumes, and the slopes that follow from them, depend on the supercell's size. In r²SCAN a larger supercell changed 9 of 13 tested states' relaxation volumes in this host by 12 to 36%."], "host_crystal": {"space_group": "Fd-3m", "a_b_c_Å": {"HSE06": [5.686, 5.686, 5.686], "DD-r²SCAN": [5.667, 5.667, 5.667], "r²SCAN": [5.676, 5.676, 5.676]}, "volume_per_atom_Å3": {"HSE06": 22.98, "DD-r²SCAN": 22.75, "r²SCAN": 22.86}, "bulk_modulus_GPa": {"HSE06": 72, "DD-r²SCAN": 74, "r²SCAN": 72}, "elastic_constants_in_HSE06_GPa": {"C11": 128, "C12": 44, "C44": 68}, "band_gap_eV": {"HSE06": 0.74, "DD-r²SCAN": 0.67, "r²SCAN": 0.43}, "gap_under_pressure_meV_per_GPa": {"HSE06": 50.6, "DD-r²SCAN": 48.3, "r²SCAN": 46.5}, "dipole_to_add_per_unit_charge_for_the_conduction_band_in_HSE06_eV": [3.7, 3.7, 3.7, 0.0, 0.0, 0.0]}, "states": [{"charge": -2, "net_spin_μB": 0, "structure_in_HSE06": {"point_group_within_0.04_Å": "-43m", "in_words": "One Be has 4 Ge at 2.25 Å, and lies on a site of Ge, which in the perfect crystal has 4 neighbours at a mean 2.46 Å.", "nearest_atoms_Å": ["Be 0.00 0.00 0.00", "Ge 1.30 -1.30 1.30", "Ge -1.30 1.30 1.30", "Ge -1.30 -1.30 -1.30", "Ge 1.30 1.30 -1.30"]}, "Bader_charges_and_volumes_in_HSE06": "Be +1.45 e and 3.2 Å³", "elastic_dipole_eV": {"HSE06": [-4.4, -4.4, -4.4, 0.0, 0.0, 0.0], "DD-r²SCAN": [-4.5, -4.5, -4.5, 0.0, 0.0, 0.0], "r²SCAN": [-4.5, -4.5, -4.5, 0.0, 0.0, 0.0]}, "relaxation_volume_Å3": {"HSE06": -9.8, "DD-r²SCAN": -9.7, "r²SCAN": -10.1}, "relaxation_volume_with_the_Fermi_level_at_the_conduction_band_Å3": {"HSE06": -26.1, "DD-r²SCAN": -25.2, "r²SCAN": -25.0}, "slopes_of_the_formation_energy": {"meV_per_%_of_biaxial_strain": {"(0 0 1)": {"HSE06": 58, "DD-r²SCAN": 58, "r²SCAN": 59}}, "meV_per_%_of_strain_under_uniaxial_stress": {"[1 1 0]": {"HSE06": 28, "DD-r²SCAN": 29, "r²SCAN": 29}}}}], "agreement_of_the_methods": "Each of the defect's volumes and slopes has 3 methods. Of the 4 that aren't close to zero, they agree on every sign, and their range is a median 3% of the largest size. With r²SCAN in a supercell of 440 sites with its own shape and k-point, the relaxation volume of the charge -2 is -10.3 Å³ against -10.1, which differs by 1% of the host's volume per atom. Its dipole's components change by up to 0.1 eV and its principal values by 0.1, of at most 4.5.", "series_in_HSE06": {"hydrostatic_pressure": {"volume_change_%": [-1.5, 0.0, 1.5], "pressure_GPa": [1.13, 0.0, -1.04], "band_gap_eV": [0.796, 0.74, 0.686], "charge_-2": {"change_in_formation_energy_meV": [-70, 0, 64], "mean_distance_from_Be_to_its_4_nearest_Ge_Å": [2.237, 2.251, 2.265]}}, "biaxial_strain_on_(0 0 1)": {"strain_%": [-2.0, -1.0, 0.0, 1.0, 2.0], "stress_GPa": [-3.05, -1.47, 0.0, 1.36, 2.62], "volume_change_per_unit_strain": 1.3, "band_gap_eV": [0.715, 0.735, 0.74, 0.598, 0.45], "rise_of_the_valence_top_beyond_its_mean_slope_meV": [101, 48, 0, 91, 179], "what_spin–orbit_coupling_would_add_to_that_rise_meV": [1, 0, 0, -35, -54], "charge_-2": {"change_in_formation_energy_meV": [-332, -158, 0, -126, -252], "mean_distance_from_Be_to_its_4_nearest_Ge_Å": [2.227, 2.239, 2.251, 2.264, 2.277]}}, "uniaxial_stress_along_[1 1 0]": {"strain_%": [-1.0, 0.0, 1.0], "stress_GPa": [-1.42, 0.0, 1.35], "volume_change_per_unit_strain": 0.64, "band_gap_eV": [0.639, 0.74, 0.616], "rise_of_the_valence_top_beyond_its_mean_slope_meV": [68, 0, 44], "what_spin–orbit_coupling_would_add_to_that_rise_meV": [-27, 0, -12], "charge_-2": {"change_in_formation_energy_meV": [-166, 0, -60], "mean_distance_from_Be_to_its_4_nearest_Ge_Å": [2.245, 2.251, 2.257]}}}, "run_times": ["HSE06 relaxation and search for lower states of the perfect supercell, in the DFT code (256 atoms): 84 s on one H200.", "HSE06 relaxation and search for lower states, in the DFT code (256 atoms): 87 s on one H100.", "HSE06 relaxations and searches for lower states under strain of the perfect supercell, in the DFT code, 3 runs (256 atoms): 146 to 266 s each on one H200.", "HSE06 relaxations and searches for lower states under strain, in the DFT code (256 atoms): 665 s on one H100.", "DD-r²SCAN relaxation and search for lower states of the perfect supercell, in the DFT code (256 atoms): 108 s on one H200.", "DD-r²SCAN relaxation and search for lower states, in the DFT code (256 atoms): 107 s on one H100.", "r²SCAN relaxation and search for lower states of the perfect supercell, in the DFT code, 2 runs (256 to 440 atoms): 252 to 864 s each on 32 vCPUs (AMD EPYC).", "r²SCAN relaxation and search for lower states, in the DFT code, 2 runs (256 to 440 atoms): 398 to 2,393 s each on 32 vCPUs (AMD EPYC, Intel Xeon).", "r²SCAN relaxation and search for lower states, in the DFT code, in which at least one calculation stopped for want of memory (440 atoms): 1,724 s on 32 vCPUs (AMD EPYC 9755)."]}